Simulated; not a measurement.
{"step": "Ti(CH3CH(CH2)O)* → Ti* + CH3CH(CH2)O*", "face": "C54-TiSi₂(131)", "method": "r²SCAN+rVV10 single points in two plane-wave PAW programs, our DFT code and VASP 6.6.1 (at 600 eV, mostly on its GW or hard potentials, with real-space projectors and from a rough start in RPBE), on a saddle and the minima on its two sides, as rev-vdW-DF2 made them from a learned potential's path. They share the slab of 72 atoms, the k-mesh and the smearing. Both values are without spin, so that they can be compared. rev-vdW-DF2 found no moment at the saddle, though r²SCAN may have a lower, magnetic state. The minima needn't be the lowest states of the reactants and products, and a star marks what is adsorbed. This tests the programs, and says nothing of the functional's own error.", "bonded": {"before": "Ti to 4 Si and 2 Ti; C to 1 Si; O to 1 Ti", "top": "Ti to 4 Si and 2 Ti; C to 1 Si; O to 1 Ti", "after": "Ti to 4 Si and 2 Ti; C to 1 Si and 1 Ti; H to 1 Ti; O to 1 Ti"}, "top_above_the_minimum_before_it_eV": {"our DFT code": 0.509, "VASP": 0.509, "difference": "0.000 eV, 0.0% of their mean size"}, "top_above_the_minimum_after_it_eV": {"our DFT code": 0.419, "VASP": 0.416, "difference": "0.003 eV, 0.7% of their mean size"}, "run_times": ["r²SCAN+rVV10 single point on a slab in our DFT code, with a search for lower electronic states, 3 runs (83 atoms): 98 to 215 s each on 16 vCPUs (AMD EPYC, Intel Xeon)."]}